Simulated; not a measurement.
{"series": "Adsorption of the hydrogen halides on fluorinated bixbyite In₂O₃(111), with 3.4 bridging F per nm²", "what_changes": "the halogen", "about": "These values are gathered from the members' own records, and the series may have further members that aren't given here. A pair of members is compared in the methods that have both. The methods disagree on it if two put it in opposite orders, each by more than any stated margin, and it's otherwise too close to tell if one is within that margin. Signs are counted likewise. A percentage is null where the mean size is within the margin. Agreement between methods doesn't show that they're right.", "quantities": [{"quantity": "adsorption energy, in eV", "methods_and_checks": ["Plane-wave PAW DFT, with one adsorbate in a periodic slab's cell. A learned potential proposed the poses, r²SCAN+rVV10 relaxed the best, and the other functionals took its lowest structure, which they relaxed again on metals and left as it was elsewhere, so another form may be lower in them. Each value is for the lowest structure found in which the adsorbate stays whole, counted from the clean slab and the free adsorbate, and is negative for binding. A member that reacted in every start, or in effect in its lowest structure, is missing. Reactions weren't searched for and no barrier was calculated, so a member with no remark on a lower product may be only metastable too. Members can also differ in their cell, as each one's coverage shows, and unlike surfaces in their slab's thickness and in how fully they're ended."], "members": [{"member": "HF", "note": "0.6 per nm²; F bonded to the surface's In at 2.11 Å, hydrogen-bonded, with 1 F–H bond much stretched, with 1 In–F bond of the slab opened; the search also met a lower product of a reaction, at -1.22 eV in r²SCAN+rVV10; its class is unchecked against measurements; its own record has a doubt", "r²SCAN+rVV10": -1.16, "rev-vdW-DF2": -0.93, "RPBE-D3": -0.73, "HSE06-D3": -1.09, "ωB97M-V": -1.04}, {"member": "HCl", "note": "0.6 per nm²; Cl partly bonded to the surface's In at 3.08 Å; the search also met a lower product of a reaction, at -1.78 eV in r²SCAN+rVV10; its class is unchecked against measurements", "r²SCAN+rVV10": -0.25, "rev-vdW-DF2": -0.17, "RPBE-D3": -0.1, "HSE06-D3": -0.22, "ωB97M-V": -0.23}, {"member": "HBr", "note": "0.6 per nm²; Br bonded to the surface's In at 2.97 Å; the search also met a lower product of a reaction, at -2.04 eV in r²SCAN+rVV10; its class is unchecked against measurements", "r²SCAN+rVV10": -0.53, "rev-vdW-DF2": -0.43, "RPBE-D3": -0.39, "HSE06-D3": -0.55, "ωB97M-V": -0.51}], "agreement": {"margin": 0.05, "all methods": {"on_each_member's_sign": {"agree": 3, "disagree": 0}, "on_each_pair's_order": {"agree": 3, "disagree": 0}}, "rev-vdW-DF2 against r²SCAN+rVV10": {"on_each_member's_sign": {"agree": 3, "disagree": 0}, "on_each_pair's_order": {"agree": 3, "disagree": 0}, "mean_difference": 0.137, "mean_absolute_difference_as_percent_of_the_mean_size": 21.1, "mean_absolute_difference_in_changes_between_members_as_percent_of_their_mean_size": 16.5}, "RPBE-D3 against r²SCAN+rVV10": {"on_each_member's_sign": {"agree": 3, "disagree": 0}, "on_each_pair's_order": {"agree": 3, "disagree": 0}, "mean_difference": 0.24, "mean_absolute_difference_as_percent_of_the_mean_size": 37.1, "mean_absolute_difference_in_changes_between_members_as_percent_of_their_mean_size": 31.9}, "HSE06-D3 against r²SCAN+rVV10": {"on_each_member's_sign": {"agree": 3, "disagree": 0}, "on_each_pair's_order": {"agree": 3, "disagree": 0}, "mean_difference": 0.0267, "mean_absolute_difference_as_percent_of_the_mean_size": 6.2, "mean_absolute_difference_in_changes_between_members_as_percent_of_their_mean_size": 9.9}, "ωB97M-V against r²SCAN+rVV10": {"on_each_member's_sign": {"agree": 3, "disagree": 0}, "on_each_pair's_order": {"agree": 3, "disagree": 0}, "mean_difference": 0.0533, "mean_absolute_difference_as_percent_of_the_mean_size": 8.2, "mean_absolute_difference_in_changes_between_members_as_percent_of_their_mean_size": 11.0}}}]}